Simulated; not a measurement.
{"reaction": "Co(CO)2(NO) + NH3 → CoH(NH2)(CO)2(NO)", "what": "Oxidative addition in the gas: the metal inserts into the N–H bond of NH3.", "about": "One reaction of two uncharged molecules in the gas. The first is a precursor for atomic layer or chemical vapour deposition, a fragment of one or the product of its earlier exchanges, and the other a co-reactant, etchant, by-product or radical that it may meet. Such reactions run where doses overlap, and are only analogues of those on a surface. The reaction was listed by rule, so the same pair may react faster in another way, and its molecules may never have been made. Each is taken as a monomer, though some, such as BH3 and many of Al's, dimerise. Formulas show which atoms are joined, and no multiple bonds.", "method": {"program": "PySCF 2.15.1, in Gaussian basis sets with density fitting. Elements beyond Kr have scalar-relativistic core potentials, and lighter ones no relativity.", "search": "The learned potential OrbMol-v2 searched each molecule's shapes, conformers and spins. It sought the path from random guesses with the bonds half made, and by drawing the free molecules together, and followed each saddle down on both sides. Isomers of one complex are taken to interconvert freely.", "structures": "The lowest few forms of each molecule and the lowest path's saddles were relaxed in ωB97X-D3(BJ), in def2-TZVP with def2-SVP on C and H. So were that path's intermediates, and the reactants' complex and the deepest one where the potential binds them by over 34 kJ/mol, in one whole spin. That functional also gave the harmonic vibrations (by finite differences), the dipoles, the Mayer bond orders and the Hirshfeld charges, whose free atoms are spherical, spin-restricted Hartree–Fock ones.", "energies": "Single points on those structures in def2-TZVPD, with no counterpoise correction. ωB97M-V is the main method, and each molecule has the spin that is lowest in it. Open shells are unrestricted, and so is a singlet saddle, pair's complex or molecule with a partly filled d shell, where ωB97X-D3(BJ) finds that lower. Those states were tested for stability only in that functional, from which the others start. The d⁰ molecules of Cr, Ru and Os were tested too, unless a doubt says otherwise, but are taken as open shells only where all four functionals prefer that by 8 kJ/mol or more, since exact exchange favours it. Other singlet molecules are restricted and untested. r²SCAN has no exact exchange, and usually puts barriers too low. Spin–orbit coupling is left out, but for the levels of free O, OH and halogen atoms, which are from separate first-order PBE0 runs in our DFT code.", "thermal_terms": "Ideal gases at 1 bar, of rigid rotors with unscaled harmonic vibrations, each in one conformer. The entropy of modes under about 100 cm⁻¹ is damped by Grimme's formula. All the methods share these terms.", "rates": "Transition-state theory from the free reactants over each saddle, with Eckart's tunnelling. That is in series with their meeting, as hard spheres 5 Å across, and with the products' parting, by detailed balance with such a meeting (or for a single product, with its falling apart at kT/h). They're forward rates, in the limit of high pressure, with any complex in a steady state. An error of 10 kJ/mol changes one eightfold at 300 °C. The shared entropies' error can be tenfold too, and isn't in the spread."}, "known_errors": ["Against measurements on small molecules, ωB97M-V missed three of our five marks. Its reaction enthalpies are off by 7 kJ/mol on average (8%) in 27 cases with no transition metal, which passed, and by 20 (24%) in 14 with one, which missed. Its 16 rates of abstraction are off threefold on average, which passed. Its 12 other rates are off twentyfold, and their changes between like cases by 106%, which missed. The worst are its only two of transition metals: Ti(NMe2)4 with NH3 is ten million times too slow, for no known reason, and Fe(CO)4 with H2, which changes spin, 20,000 times too fast. Its 20 activation energies are off by 7 kJ/mol (42%), which missed. In that order CCSD(T), which lacks that Ti case, is off by 6%, 16%, elevenfold, eightfold and 21%. Four more cases have no calculated rate. Nearly all the rates are of silanes and germanes, and none is of Mo, W, Ru, Rh or Ir, nor of an exchange between centres, a silylation, an addition to an oxo or a transfer of O.", "In 47 random cases with a rate, most of them small, a separate search from other random starts gave one over ten times higher in 1 (2%), by 300,000 times, and over ten times lower in 2.", "DFT refines only the potential's lowest saddle for a stage, unless that fails. "], "molecules": {"Co(CO)2(NO)": {"spin": "singlet", "charges_e": ["Co +0.10"], "dipole_D": 2.13, "symmetry_number": 1}, "NH3": {"spin": "singlet", "reacting_bonds": ["N–H 1.01 Å, order 1.00"], "charges_e": ["N -0.33"], "dipole_D": 1.7, "symmetry_number": 3}, "CoH(NH2)(CO)2(NO)": {"spin": "singlet", "other_spins_over_it_kJ_mol": {"triplet": {"ωB97M-V": 29.2, "PW6B95-D3(BJ)": 32.3, "PBE0-D3(BJ)": 35.5, "r²SCAN-D4": 62.9}}, "reacting_bonds": ["Co–N 1.84 Å, order 0.92", "Co–H 1.51 Å, order 0.74"], "charges_e": ["Co +0.03"], "dipole_D": 1.0, "symmetry_number": 1}}, "the_parted_bond_in_the_product": "N–H 3.29 Å, order 0.05", "reaction_enthalpy_at_298_K_kJ_mol": {"ωB97M-V": 90.7, "PW6B95-D3(BJ)": 102.6, "PBE0-D3(BJ)": 103.0, "r²SCAN-D4": 84.8, "range": "18.2 kJ/mol, 19% of their mean size", "signs": "agree"}, "of_which_zero_point_kJ_mol": -2.9, "reaction_entropy_at_298_K_J_mol_K": -143.2, "ωB97M-V_reaction_free_energy_at_1_bar_kJ_mol": {"100 °C": 144.1, "200 °C": 158.2, "300 °C": 171.9, "400 °C": 185.3}, "paths": [{"whole_spin": "singlet", "tries": 256, "path": "The lowest found. A lower one may exist.", "stages": [{"saddle_between": "the reactants' complex and the product, by descents in DFT", "imaginary_mode_cm-1": "598i", "enthalpy_over_the_free_reactants_at_298_K_kJ_mol": {"ωB97M-V": 140.1, "PW6B95-D3(BJ)": 145.9, "PBE0-D3(BJ)": 139.1, "r²SCAN-D4": 97.1, "range": "48.8 kJ/mol, 37% of their mean size", "signs": "agree"}, "of_which_zero_point_kJ_mol": -4.8, "entropy_at_298_K_J_mol_K": -142.2, "parting": ["N–H 1.85 Å, order 0.24"], "forming": ["Co–N 1.98 Å, order 0.73", "Co–H 1.45 Å, order 0.66"], "charge_on_the_first_reactants_atoms_e": 0.17, "spin_on_them": -0.1, "structure_Å": "Co 0.00 0.00 0.00; C 0.83 1.59 -0.69; O 1.42 2.44 -1.16; C 0.69 -0.02 1.70; O 1.09 -0.11 2.76; N -1.70 0.13 -0.11; O -2.84 0.15 0.06; N 1.29 -1.03 -1.09; H -0.04 -1.44 0.13; H 0.80 -1.54 -1.82; H 1.81 -1.74 -0.58"}], "lowest_complexes_found": [{"what": "the reactants' complex", "enthalpy_over_the_free_reactants_at_298_K_kJ_mol": {"ωB97M-V": -88.5, "PW6B95-D3(BJ)": -85.8, "PBE0-D3(BJ)": -93.6, "r²SCAN-D4": -107.5, "range": "21.7 kJ/mol, 23% of their mean size", "signs": "agree"}, "entropy_at_298_K_J_mol_K": -141.1, "parting": ["N–H 1.01 Å, order 0.99"], "forming": ["Co–N 2.13 Å, order 0.33", "Co–H 2.65 Å, order 0.00"], "charge_on_the_first_reactants_atoms_e": -0.25, "spin_on_them": -0.02}]}], "rates": {"°C": [100, 200, 300, 400], "log10_rate_constant_cm3_per_molecule_and_s": {"ωB97M-V": [-33.4, -29.1, -26.3, -24.2], "PW6B95-D3(BJ)": [-34.2, -29.7, -26.8, -24.7], "PBE0-D3(BJ)": [-33.2, -29.0, -26.2, -24.2], "r²SCAN-D4": [-27.4, -24.4, -22.4, -20.9], "range": [6.8, 5.3, 4.4, 3.8]}, "ωB97M-V_log10_chance_per_collision": [-24.1, -19.9, -17.1, -15.1], "ωB97M-V_limited_at_300_°C_by": "a saddle", "ωB97M-V_tunnelling_factor_at_the_highest_saddle": [1.3, 1.2, 1.1, 1.1]}, "doubts": ["A single product has to lose its energy in collisions, so at a reactor's low pressure the rate can be far lower, or the product may fall apart in another way.", "Some of these results are doubtful; see the notes after them."], "notes_on_the_results": {"doubts": ["Co(CO)2(NO) mixes spins (⟨S²⟩ is 1.15 in ωB97M-V, for 0), so one determinant describes it poorly, and nothing was projected out.", "CoH(NH2)(CO)2(NO) mixes spins (⟨S²⟩ is 0.77 in ωB97M-V, for 0), so one determinant describes it poorly, and nothing was projected out.", "In ωB97X-D3(BJ) CoH(NH2)(CO)2(NO) has a singlet form at least 199 kJ/mol lower, in which a new H–N bond has formed and a ligand has left the Co, so it may not last.", "The singlet saddle mixes spins (⟨S²⟩ is 0.62 in ωB97M-V, for 0), so one determinant describes it poorly, and nothing was projected out.", "A complex mixes spins (⟨S²⟩ is 1.11 in ωB97M-V, for 0), so one determinant describes it poorly, and nothing was projected out.", "The product's values are for its lowest isomer, whose new ligands are 158° apart. The path may end in a higher isomer that has them side by side, and no way between the two was sought."]}, "run_times": ["search over shapes, conformers and spins, with the learned potential OrbMol-v2, 3 runs (4 to 11 atoms): 12 to 58 s each on 4 vCPUs (AMD EPYC, Intel Xeon).", "ωB97X-D3(BJ) relaxations and vibrations, and single points in four functionals, in PySCF, 2 runs (7 to 11 atoms): 917 to 4,484 s each on 16 vCPUs (AMD EPYC, Intel Xeon).", "ωB97X-D3(BJ) relaxations and vibrations, and single points in four functionals, in PySCF (4 atoms): 16 s on 4 vCPUs (AMD EPYC).", "search for a reaction's path, with the learned potential OrbMol-v2, 3 runs (11 atoms): 277 to 300 s each on 16 vCPUs (AMD EPYC, Intel Xeon).", "ωB97X-D3(BJ) saddle search and vibrations, and single points in four functionals, in PySCF (11 atoms): 4,659 s on 8 vCPUs (AMD EPYC).", "ωB97X-D3(BJ) relaxation of a complex, its vibrations, and single points in four functionals, in PySCF (11 atoms): 1,657 s on 8 vCPUs (AMD EPYC)."]}